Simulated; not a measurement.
{"reaction": "ScBr3 + GeH4 → ScHBr2 + GeH3Br", "what": "Exchange of ligands in the gas: Br on Sc changes places with H on the Ge of GeH4.", "about": "One reaction of two uncharged molecules in the gas. The first is a precursor for atomic layer or chemical vapour deposition, a fragment of one or the product of its earlier exchanges, and the other a co-reactant, etchant, by-product or radical that it may meet. Such reactions run where doses overlap, and are only analogues of those on a surface. The reaction was listed by rule, so the same pair may react faster in another way, and its molecules may never have been made. Each is taken as a monomer, though some, such as BH3 and many of Al's, dimerise. Formulas show which atoms are joined, and no multiple bonds.", "method": {"program": "PySCF 2.15.1, in Gaussian basis sets with density fitting. Elements beyond Kr have scalar-relativistic core potentials, and lighter ones no relativity.", "search": "The learned potential OrbMol-v2 searched each molecule's shapes, conformers and spins. It sought the path from random guesses with the bonds half made, and by drawing the free molecules together, and followed each saddle down on both sides. Isomers of one complex are taken to interconvert freely.", "structures": "The lowest few forms of each molecule and the lowest path's saddles were relaxed in ωB97X-D3(BJ), in def2-TZVP with def2-SVP on C and H. So were that path's intermediates, and the reactants' complex and the deepest one where the potential binds them by over 34 kJ/mol, in one whole spin. That functional also gave the harmonic vibrations (by finite differences), the dipoles, the Mayer bond orders and the Hirshfeld charges, whose free atoms are spherical, spin-restricted Hartree–Fock ones.", "energies": "Single points on those structures in def2-TZVPD, with no counterpoise correction. ωB97M-V is the main method, and each molecule has the spin that is lowest in it. Open shells are unrestricted, and so is a singlet saddle, pair's complex or molecule with a partly filled d shell, where ωB97X-D3(BJ) finds that lower. Those states were tested for stability only in that functional, from which the others start. The d⁰ molecules of Cr, Ru and Os were tested too, unless a doubt says otherwise, but are taken as open shells only where all four functionals prefer that by 8 kJ/mol or more, since exact exchange favours it. Other singlet molecules are restricted and untested. r²SCAN has no exact exchange, and usually puts barriers too low. Spin–orbit coupling is left out, but for the levels of free O, OH and halogen atoms, which are from separate first-order PBE0 runs in our DFT code.", "CCSD(T)": "On restricted Hartree–Fock orbitals with a frozen core, in def2-TZVPP, plus MP2's change on going to def2-QZVPP. It isn't extrapolated to a complete basis. Transition metals' outer s and p shells, and the d shells of Ga to Br and In to I, are correlated in these valence bases with no counterpoise correction, which overbinds their saddles and complexes (by up to 26 kJ/mol, or 39%, in a few tests in MP2).", "thermal_terms": "Ideal gases at 1 bar, of rigid rotors with unscaled harmonic vibrations, each in one conformer. The entropy of modes under about 100 cm⁻¹ is damped by Grimme's formula. All the methods share these terms.", "rates": "Transition-state theory from the free reactants over each saddle, with Eckart's tunnelling. That is in series with their meeting, as hard spheres 5 Å across, and with the products' parting, by detailed balance with such a meeting (or for a single product, with its falling apart at kT/h). They're forward rates, in the limit of high pressure, with any complex in a steady state. An error of 10 kJ/mol changes one eightfold at 300 °C. The shared entropies' error can be tenfold too, and isn't in the spread."}, "known_errors": ["Against measurements on small molecules, ωB97M-V missed three of our five marks. Its reaction enthalpies are off by 7 kJ/mol on average (8%) in 27 cases with no transition metal, which passed, and by 20 (24%) in 14 with one, which missed. Its 16 rates of abstraction are off threefold on average, which passed. Its 12 other rates are off twentyfold, and their changes between like cases by 106%, which missed. The worst are its only two of transition metals: Ti(NMe2)4 with NH3 is ten million times too slow, for no known reason, and Fe(CO)4 with H2, which changes spin, 20,000 times too fast. Its 20 activation energies are off by 7 kJ/mol (42%), which missed. In that order CCSD(T), which lacks that Ti case, is off by 6%, 16%, elevenfold, eightfold and 21%. Four more cases have no calculated rate. Nearly all the rates are of silanes and germanes, and none is of Mo, W, Ru, Rh or Ir, nor of an exchange between centres, a silylation, an addition to an oxo or a transfer of O.", "In 47 random cases with a rate, most of them small, a separate search from other random starts gave one over ten times higher in 1 (2%), by 300,000 times, and over ten times lower in 2.", "DFT refines only the potential's lowest saddle for a stage, unless that fails. "], "molecules": {"ScBr3": {"spin": "singlet", "reacting_bonds": ["Sc–Br 2.41 Å, order 1.12"], "charges_e": ["Sc +0.59"], "dipole_D": 0.01, "symmetry_number": 6}, "GeH4": {"spin": "singlet", "reacting_bonds": ["Ge–H 1.53 Å, order 0.96"], "charges_e": ["Ge +0.24"], "dipole_D": 0.0, "symmetry_number": 12}, "ScHBr2": {"spin": "singlet", "reacting_bonds": ["Sc–H 1.78 Å, order 0.97"], "charges_e": ["Sc +0.65"], "dipole_D": 0.44, "symmetry_number": 2}, "GeH3Br": {"spin": "singlet", "reacting_bonds": ["Ge–Br 2.30 Å, order 1.01"], "charges_e": ["Ge +0.30"], "dipole_D": 1.96, "symmetry_number": 3}}, "reaction_enthalpy_at_298_K_kJ_mol": {"ωB97M-V": 141.4, "PW6B95-D3(BJ)": 149.4, "PBE0-D3(BJ)": 149.0, "r²SCAN-D4": 157.5, "CCSD(T)": 156.5, "range": "16.1 kJ/mol, 11% of their mean size", "signs": "agree"}, "of_which_zero_point_kJ_mol": -3.8, "reaction_entropy_at_298_K_J_mol_K": 29.9, "ωB97M-V_reaction_free_energy_at_1_bar_kJ_mol": {"100 °C": 129.7, "200 °C": 125.7, "300 °C": 121.6, "400 °C": 117.2}, "paths": [{"whole_spin": "singlet", "tries": 64, "path": "The lowest found. A lower one may exist.", "stages": [{"no_barrier": "On the potential the free products can fall together into the reactants' complex with no barrier. ωB97X-D3(BJ) single points at 21 places on that approach, from +0 to -216 kJ/mol over those molecules in their lowest spins, show none over 4 kJ/mol, though one between two of them wouldn't show, and that functional and basis tend to bind more than ωB97M-V does."}], "lowest_complexes_found": [{"what": "the reactants' complex", "enthalpy_over_the_free_reactants_at_298_K_kJ_mol": {"ωB97M-V": -41.4, "PW6B95-D3(BJ)": -43.6, "PBE0-D3(BJ)": -43.6, "r²SCAN-D4": -41.2, "range": "2.4 kJ/mol, 6% of their mean size", "signs": "agree"}, "entropy_at_298_K_J_mol_K": -113.8, "parting": ["Sc–Br 2.43 Å, order 1.06", "Ge–H 1.57 Å, order 0.70"], "forming": ["Sc–H 2.08 Å, order 0.25", "Ge–Br 3.75 Å, order 0.00"], "other_bonds_between_the_two": ["Sc–Ge 3.14 Å, order 0.24"], "charge_on_the_first_reactants_atoms_e": -0.22}]}], "rates": {"no_saddle": "The methods enter only by the reaction's free energy, so their agreement says nothing of the rate's error.", "°C": [100, 200, 300, 400], "log10_rate_constant_cm3_per_molecule_and_s": {"ωB97M-V": [-27.8, -23.5, -20.6, -18.6], "PW6B95-D3(BJ)": [-28.9, -24.3, -21.3, -19.2], "PBE0-D3(BJ)": [-28.8, -24.3, -21.3, -19.2], "r²SCAN-D4": [-30.0, -25.2, -22.1, -19.8], "CCSD(T)": [-29.9, -25.1, -22.0, -19.8], "range": [2.2, 1.7, 1.5, 1.2]}, "ωB97M-V_log10_chance_per_collision": [-18.2, -14.0, -11.2, -9.2], "ωB97M-V_limited_at_300_°C_by": "the products' parting, so this is only a ceiling, and the need to line up can make the real rate far lower"}, "run_times": ["search over shapes, conformers and spins, with the learned potential OrbMol-v2, 4 runs (4 to 5 atoms): 10 to 17 s each on 4 vCPUs (AMD EPYC, Intel Xeon).", "ωB97X-D3(BJ) relaxations and vibrations, and single points in four functionals, in PySCF (4 atoms): 132 s on 8 vCPUs (AMD EPYC).", "ωB97X-D3(BJ) relaxations and vibrations, and single points in four functionals, in PySCF, 3 runs (4 to 5 atoms): 24 to 103 s each on 4 vCPUs (AMD EPYC).", "search for a reaction's path, with the learned potential OrbMol-v2 (9 atoms): 82 s on 16 vCPUs (Intel Xeon).", "ωB97X-D3(BJ) single points along a path, in PySCF (9 atoms): 565 s on 8 vCPUs (AMD EPYC).", "ωB97X-D3(BJ) relaxation of a complex, its vibrations, and single points in four functionals, in PySCF (9 atoms): 1,370 s on 8 vCPUs (AMD EPYC).", "CCSD(T) in a triple-zeta basis, and MP2 in that and a quadruple-zeta one, in PySCF, 2 runs (4 atoms): 116 to 346 s each on 8 vCPUs (AMD EPYC).", "CCSD(T) in a triple-zeta basis, and MP2 in that and a quadruple-zeta one, in PySCF, 2 runs (5 atoms): 44 to 83 s each on 4 vCPUs (AMD EPYC, Intel Xeon)."]}